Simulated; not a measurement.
{"formula": "TiSnF6", "space_group": "P2/c", "property": "Bader charges", "method": {"name": "r²SCAN+rVV10, with Bader's analysis of the density", "program": "our DFT code", "known_error": "In our tests on over 100 crystals, our DFT code's and VASP's mean charges of an element differed by 0.01 e in the median, and by about 0.3 e at most, in perchlorates, where our DFT code's match a calculation with all the electrons."}, "notes": ["Sites are numbered by element in the order of the structure's list, and are given only where an element's atoms differ by 0.05 e or more.", "A Bader charge is not an oxidation state: in a salt it's usually smaller, and in an alloy it also counts how the atoms share the space.", "Our own script averages the atoms' charges, and gives any maximum of the density on a bond between two like atoms of a non-metal or metalloid to those atoms.", "The values leave out spin–orbit coupling.", "The remaining notes are on the crystal's structure and ground state.", "The gap of a halide in r²SCAN+rVV10 is typically 25 to 35% too narrow, by our tests."], "caution": "The crystal's structure or ground state is in some doubt; see the notes after the results.", "values": {"mean_charges_e": {"Ti": 2.54, "Sn": 1.69, "F": -0.71}, "charges_of_unlike_sites_e": {"F1": -0.67, "F2": -0.73, "F3": -0.72}, "mean_basin_volumes_Å3": {"Ti": 6.5, "Sn": 25.5, "F": 15.2}}, "structure": {"cell": {"a": 6.61, "b": 5.422, "c": 9.391, "beta": 133.08}, "sites": [["Ti", "2e", 0, 0.0433, 0.25], ["Sn", "2f", 0.5, 0.3472, 0.25], ["F", "4g", 0.1638, 0.2719, 0.4401], ["F", "4g", 0.1715, 0.2149, 0.938], ["F", "4g", 0.3102, 0.0434, 0.2719]], "relaxed_in": "r²SCAN+rVV10", "starting_structure": "a guess, made by putting other elements into another crystal's structure, and relaxing or resizing it with learned potentials"}, "ground_state": {"method": "r²SCAN+rVV10", "program": "our DFT code", "energy_above_hull_meV_per_atom": 31, "magnetic_order": "none"}, "notes_on_the_results": {"notes": ["The remaining notes are on the crystal's structure and ground state.", "The crystal lies 31 meV per atom above another structure of this formula, one from our own calculations in space group P-1."]}, "run_times": {"this_property": ["Our DFT code, r²SCAN+rVV10 single point with Bader charges (16 atoms, 160 k-points): 17 s on 16 vCPUs (Intel Xeon)."]}}